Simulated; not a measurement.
{"property": "local vibrational modes of a defect", "host": "wurtzite ZnO", "formula": "ZnO", "defect": "Cu on a site of Zn paired with Na on a site of Zn", "symbol": "Cu_Zn–Na_Zn", "charge": "-1", "space_group_of_the_host": "P6_3mc", "series": ["Local modes of Na on a site of Zn paired with another defect, in wurtzite ZnO", "Local modes of Cu_Zn–Na_Zn in wurtzite ZnO, by charge", "Local modes of Cu_Zn–Na_Zn(-1) across hosts"], "method": "Every value is calculated by DFT, and not measured, in the plane-wave PAW program VASP 6.6.1, and is in the meta-GGA r²SCAN unless it's under another method's name. The cell has 72 sites, on the lattice of r²SCAN in our DFT code, with one mean-value k-point, a cutoff of 500 eV and the PAW files Cu_GW, Na_pv, O_GW_new and Zn_GW. Its charge has a uniform background, and its forces no correction for that. Each run began with a rough one in PBEsol, from neutral atoms, whose mismatch in charge can set off a BRMIX warning there. The form and spin that it starts from were the lowest at this charge in HSE06, in a search of many sites, shapes and spins in our DFT code, on an earlier build, in which this charge is stable for some Fermi levels. That leaves out states whose carrier spreads into the host's bands. Such a search misses a lower form in about 4% of cases. r²SCAN relaxed that start, and moved the light atom (Na#1) by ±0.02 Å along three axes. The other force constants began as the perfect supercell's in r²SCAN, with guessed springs for new bonds. Those that a local mode needs were then calculated, by further moves along it, until at least 95% of it lay along calculated moves. That analysis is by our own code. To compare methods, the screened hybrid HSE06 and the GGAs PBEsol and RPBE were each set to relax the defect in that cell, and to move one light atom there along its stiffest axis. All keep that one lattice. Each method's own would change its values. There is no dispersion term, spin–orbit coupling, temperature or zero-point expansion of the lattice.", "lab_check": "For modes of heavier atoms, r²SCAN passed a check against 45 measured lines in semiconductors, with none in an oxide. It found no mode for one. Its harmonic values of the rest were 2.0% off on average and 9% at worst, and its changes between defects in one host were 8% off, with the right sign in 269 of the 270 that were over 3%. HSE06 was about 2% off, and PBEsol and RPBE 3 to 4% too low. Over both H and heavier atoms, 45 isotope shifts were 4.6% off. Most of the measured lines were read in abstracts, reviews and tables, and no mode in a gap of the host's bands was among them.", "known_error": "In 95 defects in oxides, nitrides and other crystals with wide gaps, a cell of about twice this size changed local modes by 0.5% on average and 2.6% at most, but for one that relaxed otherwise. A 2×2×2 k-mesh changed those of about 120 defects by 0.2% on average and 3% at most. Harder PAW files at 950 eV changed 115 defects' modes by 0.5% on average and 7% at most. Moving every atom changed three defects' by at most 0.2%. A mode near a band's edge can count as local in one cell and not in another, and one can be missed if it's weakly localised, above all in a gap, or if it lies mostly on a displaced neighbour. Under 1,000 cm⁻¹ HSE06's values, which come from its forces, are now and then rough. ", "definitions": "A local mode here lies outside the perfect crystal's phonon bands (over 1% above their top, or in a gap and 2.5% clear of them), and has at least 30% of its kinetic energy on the light atoms and their neighbours. The defect's other atoms may have modes of their own, which are given apart, and only where they were calculated and lie over 2% above the bands. The point group is that of the atoms within about 3 Å of the defect, to 0.05 Å. Modes that it makes degenerate are given as one, at their mean, since the cell's shape and its k-points can split them, and can lower the point group too. Wavenumbers are harmonic unless they're called anharmonic, and are for each element's commonest isotope. Whether a mode shows in infrared absorption or Raman scattering isn't calculated. A light atom's force constants and own wavenumbers are with every other atom held, along its three principal axes, and aren't lines of a spectrum. Its quartiles are those of the wavenumbers among which its kinetic energy along that axis is shared once all atoms move. Inside the host's bands these are rough, since they rest mostly on the perfect crystal's force constants, and are no sharp lines. A small v is a vacancy.", "structure_in_r²SCAN": {"shape": "One Cu lies on a 4-fold site of Zn, with 4 O at 1.86 to 2.03 Å. One Na lies on a 4-fold site of Zn, with 4 O at 2.18 to 2.22 Å. Those two atoms are 3.03 Å apart.", "point_group": "Cs", "atoms_Å": {"Na#1": "0.000 0.000 0.000", "O#2": "-0.051 -2.067 -0.687", "O#3": "-1.811 0.997 -0.690", "O#4": "-0.059 -0.023 2.190", "O#5": "1.825 1.054 -0.693", "Cu#6": "1.475 0.851 -2.512"}, "largest_force_left_eV/Å": 0.01}, "electrons_in_r²SCAN": {"net_spin_μB": 1, "moments_in_the_atoms'_spheres_μB": {"O#5": 0.12, "Cu#6": 0.63}, "least_gap_within_one_spin_at_the_k_point_eV": 0.85, "energies_of_other_net_spins_above_it_unrelaxed_eV": {"3 μB": 2.09}}, "top_of_the_host's_phonon_bands_in_r²SCAN": "584 cm⁻¹, from the force constants of a perfect cell of 140 sites. Those lack the long-range field of the longest longitudinal optical waves, which may lie higher, or in a gap. Without that field a gap among the optical bands can also close, and a mode in it then isn't listed.", "local_modes": "In r²SCAN none was found about Na#1, whose motion is shared among the host's own modes, or only weakly localised.", "light_atoms_in_r²SCAN": [{"atom": "Na#1", "neighbours_Å": {"O#2": 2.179, "O#3": 2.18, "O#4": 2.191, "O#5": 2.219}, "principal_axes": [{"axis": "-0.38 0.92 0.07", "force_constant_eV/Å²": 6.71, "own_wavenumber_cm⁻¹": 282, "quartiles_cm⁻¹": [190, 250, 280]}, {"axis": "-0.52 -0.15 -0.84", "force_constant_eV/Å²": 6.49, "own_wavenumber_cm⁻¹": 277, "quartiles_cm⁻¹": [190, 250, 270]}, {"axis": "0.77 0.36 -0.53", "force_constant_eV/Å²": 6.27, "own_wavenumber_cm⁻¹": 272, "quartiles_cm⁻¹": [190, 260, 270]}]}], "own_wavenumber_of_Na#1_along_its_stiffest_axis": {"by_method_cm⁻¹": {"r²SCAN": 282, "HSE06": 283, "PBEsol": 269, "RPBE": 291}, "methods'_range_as_%_of_their_mean": 7.9}, "bonds_by_method_Å": {"mean from Na#1 to O#2, O#3, O#4 and O#5": {"r²SCAN": 2.192, "HSE06": 2.192, "PBEsol": 2.203, "RPBE": 2.173}}, "host_crystal": {"primitive_cell_Å": ["3.2354 0.0000 0.0000", "-1.6177 2.8020 0.0000", "0.0000 0.0000 5.2115"], "supercell_matrices": {"72 sites": [[-1, -3, -1], [1, 3, -1], [3, 0, -1]]}}, "run_times": ["r²SCAN relaxation, force constants and local modes, in VASP, in the small cell (72 atoms): 2,169 s on 16 vCPUs (AMD EPYC).", "HSE06 relaxation and displacements, in VASP, in the small cell (72 atoms): 11,972 s on 32 vCPUs (AMD EPYC).", "PBEsol relaxation and displacements, in VASP, in the small cell (72 atoms): 949 s on 16 vCPUs (AMD EPYC).", "RPBE relaxation and displacements, in VASP, in the small cell (72 atoms): 675 s on 16 vCPUs (AMD EPYC).", "r²SCAN single point at another spin, in VASP, in the small cell (72 atoms): 377 s on 16 vCPUs (AMD EPYC)."]}